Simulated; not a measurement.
{"material": "I4₁/amd TiO₂(112) on I4₁/a CaWO₄(001)", "family": "junctions of semiconductors and insulators", "design": {"substrate": "CaWO4", "film": "TiO2 I4_1/amd", "fit": 1}, "method": "One abrupt interface between two stoichiometric slabs in vacuum, at 0 K, with the film strained to the substrate. Indices are on the axes of each space group's standard setting. Each crystal was relaxed beforehand in r²SCAN+rVV10 in VASP. The learned potential PET-MAD ranked its faces and endings, and with D3 chose the arrangement, and but for magnetic metals and some other magnets set the film's thinning and inner displacements and each slab's far face, which DFT holds as they are. r²SCAN+rVV10 in our DFT code (PAW, 480 eV, dipole correction) relaxed up to 6 Å on each side of the interface, and the same atoms of each slab alone, for up to three pairs of endings. The values are those of the pair with the highest work of separation less the cost of its two cuts, which is the potential's less what the bare slabs gain in DFT. Band edges are those of the unstrained bulk crystals in HSE06, plus any spin–orbit shift from r²SCAN in VASP, lined up by the atoms' potentials in each slab's middle, and followed to the interface along any field there.", "check_against_measurements": {"summary": "The valence offsets were compared with published measurements on 103 pairs, whatever face was measured, and the conduction offsets on 40, many of them derived from measured gaps. They were 0.91 and 0.93 eV off (root mean square). Half of the valence offsets were within 0.38 eV, but 19 missed by over 1 eV, and the worst by 3.9 eV. Sorted afterwards, those with a face that is said to be made neutral by a partly filled plane, or with a warning of a field, did no better than predicting no change, and those with a gap of over 6 eV were about 1.2 eV off. The work and the dipole are unchecked. About a fifth of the library was added after this comparison: most of its magnets, ordered alloys and semimetals, every crystal of over 24 atoms, and those with Pr, Nd or a noble gas.", "properties": {"valence offset": {"bar": "missed, with a mean error in a change of 0.92 eV, against a bar of 0.35 and 1.76 for predicting no change", "least_change_taken_as_resolved": "0.95 eV"}, "conduction offset": {"bar": "missed, with a mean error in a change of 0.70 eV, against a bar of 0.35 and 1.42 for predicting no change", "least_change_taken_as_resolved": "0.95 eV"}}}, "known_limit": "Our DFT code often warns that a k-mesh, which is shifted off Γ, lacks the crystal's symmetry. For 107 bulk crystals with that warning, the HSE06 gaps were within 0.1 eV of VASP's. Its effect on the slabs is untested.", "warnings": ["Nothing tests how far the two crystals would react in time, or whether this interface could be grown. Other faces, endings or oxygen contents can give very different values."], "substrate": {"formula": "CaWO4", "space_group": "I4_1/a", "lattice_lengths_A": [5.222, 5.222, 11.258], "face": "(001)", "cells_in_the_ending": 1, "outer_planes_before_relaxing": "O₂, CaW at 1.0 Å, O₂ at 2.0 Å, O₂ at 2.8 Å", "on_the_relaxed_bare_face": "each element's outermost atom lies at a depth of 0.0 Å for O, 1.0 Å for W and 1.0 Å for Ca", "hse06_gap_eV": 5.58, "r2scan_rvv10_gap_without_spin_orbit_coupling_eV": 4.54, "spin_orbit_coupling_included": true, "bare_ionisation_energy_eV": 8.59, "bare_electron_affinity_eV": 3.0}, "film": {"formula": "TiO2", "space_group": "I4_1/amd", "lattice_lengths_A": [3.785, 3.785, 9.516], "face": "(112)", "cells_in_the_ending": 1, "outer_planes_before_relaxing": "O₂, Ti₂ at 1.0 Å, O₂ at 1.9 Å, O₂ at 2.3 Å", "on_the_relaxed_bare_face": "each element's outermost atom lies at a depth of 0.0 Å for O and 1.0 Å for Ti", "note": "The lattice lengths are the unstrained crystal's, and the bare levels the strained film's.", "hse06_gap_eV": 3.59, "r2scan_rvv10_gap_without_spin_orbit_coupling_eV": 2.48, "spin_orbit_coupling_included": false, "bare_ionisation_energy_eV": 8.7, "bare_electron_affinity_eV": 5.1}, "fit": "1 cell of TiO₂(112) on 1 of CaWO₄(001), with [11-1] along [100], in 27.3 Å² and 90 atoms; the film is strained by −2.5% and −4.3% in the plane and +3.9% along its normal", "values": {"valence_offset_eV": 0.86, "conduction_offset_eV": -1.13, "work_of_separation_J_per_m2": 1.6, "shortest_distance_across_A": 2.15, "interface_dipole_eV": 0.97, "alignment": "straddling (type I), with the lower conduction edge in TiO₂ and the higher valence edge in TiO₂"}, "standard_errors": {}, "definitions": {"valence_offset_eV": "The film's valence edge less the substrate's.", "conduction_offset_eV": "The film's conduction edge less the substrate's.", "work_of_separation_J_per_m2": "The energy to part the interface into two relaxed slabs, with the film still strained.", "shortest_distance_across_A": "The shortest distance between an atom of the substrate and one of the film.", "interface_dipole_eV": "How far joining raises the film's levels against the substrate's, from where a common vacuum level puts them."}, "search": ["the learned potential PET-MAD, with D3's dispersion, relaxed 32 placings, and has a work of separation of 1.63 J/m² for this one", "CaWO₄ ends, before relaxing and in one cell of its face, in O₂, CaW at 1.0 Å, O₂ at 2.0 Å, O₂ at 2.8 Å", "TiO₂ ends, before relaxing and in one cell of its face, in O₂, Ti₂ at 1.0 Å, O₂ at 1.9 Å, O₂ at 2.3 Å"], "other_endings": [], "bonding": "shortest distance across 2.15 Å (Ti–O, the film's atom first); contacts within 1.17 times their covalent radii and 0.7 Å of both atoms' shortest: Ti–O 7.3 per nm² at 2.15 Å, O–Ca 7.3 per nm² at 2.34–2.40 Å", "structure": {"cell_A": [[5.222, 0.0, 0.0], [0.0, 5.222, 0.0], [0.0, 0.0, 51.84]], "symbols": "O O Ca W O O O O Ca W O O O O Ca W O O O O Ca W O O O O Ca W O O O O Ca W O O O O Ca W O O O O Ti Ti O O O O Ti Ti O O O O Ti Ti O O O O Ti Ti O O O O Ti Ti O O O O Ti Ti O O O O Ti Ti O O O O Ti Ti O O", "substrate_atoms": 42, "positions_from_the_learned_potential_A": [[0.89, 4.07, 6.7], [4.33, 1.17, 6.7], [2.61, 2.61, 7.71], [5.22, 0.0, 7.69], [3.93, 4.31, 8.59], [1.29, 0.91, 8.59], [1.25, 3.47, 9.5], [3.97, 1.75, 9.5], [2.61, 0.0, 10.44], [5.22, 2.61, 10.45], [4.4, 3.86, 11.43], [0.82, 1.36, 11.43], [3.43, 1.35, 12.32], [1.79, 3.87, 12.32], [0.0, 0.0, 13.29], [2.61, 2.61, 13.29], [1.35, 1.79, 14.27], [3.87, 3.43, 14.27], [3.87, 0.82, 15.13], [1.35, 4.4, 15.13], [0.0, 2.61, 16.11], [2.61, 0.0, 16.11], [1.79, 1.26, 17.09], [3.43, 3.96, 17.09], [0.82, 3.96, 17.94], [4.4, 1.26, 17.94], [2.61, 2.61, 18.92], [0.0, 0.0, 18.92], [3.96, 4.4, 19.9], [1.26, 0.82, 19.9], [1.28, 3.42, 20.79], [3.95, 1.8, 20.78], [2.6, 5.22, 21.76], [5.22, 2.62, 21.74], [4.44, 3.9, 22.7], [0.8, 1.37, 22.73], [3.39, 1.38, 23.61], [1.85, 3.86, 23.69], [5.2, 0.04, 24.49], [2.59, 2.56, 24.68], [1.44, 1.6, 25.67], [3.92, 3.2, 25.65], [4.08, 2.86, 45.13], [1.47, 1.68, 45.14], [0.35, 2.81, 44.13], [2.96, 1.73, 44.13], [4.77, 1.65, 43.06], [2.16, 2.89, 43.06], [2.77, 0.23, 42.85], [0.16, 4.31, 42.85], [4.37, 0.33, 41.76], [1.76, 4.21, 41.76], [3.44, 4.27, 40.73], [0.83, 0.27, 40.74], [1.42, 2.89, 40.37], [4.03, 1.65, 40.37], [3.07, 3.01, 39.35], [0.46, 1.53, 39.35], [2.13, 1.68, 38.32], [4.74, 2.87, 38.33], [0.16, 0.25, 37.97], [2.76, 4.28, 37.95], [1.82, 0.4, 36.93], [4.43, 4.14, 36.93], [0.87, 4.29, 35.9], [3.49, 0.26, 35.91], [4.12, 2.86, 35.54], [1.51, 1.67, 35.53], [0.56, 3.01, 34.51], [3.17, 1.53, 34.51], [4.84, 1.68, 33.47], [2.23, 2.87, 33.48], [2.87, 0.25, 33.12], [0.25, 4.28, 33.11], [4.53, 0.4, 32.09], [1.92, 4.14, 32.09], [3.59, 4.25, 31.08], [0.99, 0.31, 31.11], [1.57, 2.89, 30.68], [4.18, 1.65, 30.68], [3.23, 2.99, 29.66], [0.63, 1.54, 29.67], [2.23, 1.79, 28.54], [4.84, 2.73, 28.54], [0.43, 0.12, 28.47], [3.01, 4.38, 28.39], [2.17, 0.36, 27.25], [4.75, 4.21, 27.36], [1.1, 4.29, 26.32], [3.78, 0.4, 26.39]], "relaxed_positions_A": [[0.89, 4.07, 6.7], [4.33, 1.17, 6.7], [2.61, 2.61, 7.71], [5.22, 0.0, 7.69], [3.93, 4.31, 8.59], [1.29, 0.91, 8.59], [1.25, 3.47, 9.5], [3.97, 1.75, 9.5], [2.61, 0.0, 10.44], [5.22, 2.61, 10.45], [4.4, 3.86, 11.43], [0.82, 1.36, 11.43], [3.43, 1.35, 12.32], [1.79, 3.87, 12.32], [0.0, 0.0, 13.29], [2.61, 2.61, 13.29], [1.35, 1.79, 14.27], [3.87, 3.43, 14.27], [3.87, 0.82, 15.13], [1.35, 4.4, 15.13], [0.0, 2.61, 16.11], [2.61, 0.0, 16.11], [1.79, 1.26, 17.09], [3.43, 3.96, 17.09], [0.82, 3.96, 17.94], [4.4, 1.26, 17.94], [2.61, 2.61, 18.92], [0.0, 0.0, 18.92], [3.96, 4.4, 19.9], [1.26, 0.82, 19.9], [1.27, 3.43, 20.76], [3.96, 1.79, 20.76], [2.6, 5.22, 21.75], [5.22, 2.62, 21.72], [4.43, 3.89, 22.69], [0.82, 1.37, 22.71], [3.41, 1.38, 23.56], [1.83, 3.85, 23.65], [5.2, 0.04, 24.46], [2.6, 2.56, 24.63], [1.44, 1.62, 25.63], [3.92, 3.22, 25.61], [4.08, 2.87, 45.11], [1.47, 1.69, 45.11], [0.35, 2.82, 44.11], [2.96, 1.74, 44.11], [4.78, 1.66, 43.04], [2.16, 2.9, 43.04], [2.77, 0.24, 42.83], [0.16, 4.32, 42.83], [4.37, 0.34, 41.74], [1.76, 4.22, 41.74], [3.45, 4.28, 40.71], [0.84, 0.28, 40.71], [1.42, 2.9, 40.35], [4.03, 1.66, 40.35], [3.08, 3.02, 39.33], [0.47, 1.54, 39.33], [2.13, 1.69, 38.3], [4.74, 2.88, 38.31], [0.16, 0.26, 37.94], [2.76, 4.29, 37.93], [1.82, 0.41, 36.91], [4.43, 4.15, 36.91], [0.87, 4.3, 35.88], [3.49, 0.27, 35.88], [4.13, 2.87, 35.52], [1.51, 1.67, 35.51], [0.57, 3.02, 34.49], [3.18, 1.54, 34.49], [4.84, 1.69, 33.45], [2.23, 2.88, 33.46], [2.87, 0.26, 33.1], [0.25, 4.29, 33.09], [4.53, 0.41, 32.06], [1.92, 4.15, 32.06], [3.6, 4.27, 31.05], [0.99, 0.31, 31.08], [1.58, 2.9, 30.65], [4.19, 1.67, 30.66], [3.25, 3.01, 29.64], [0.65, 1.55, 29.65], [2.24, 1.79, 28.53], [4.85, 2.75, 28.52], [0.41, 0.15, 28.42], [2.99, 4.37, 28.35], [2.17, 0.37, 27.22], [4.75, 4.23, 27.32], [1.1, 4.3, 26.29], [3.79, 0.42, 26.36]], "largest_force_eV_per_A": 0.055}, "run_times": ["structure search with the learned potential PET-MAD and D3 (90 atoms): 212 s on 16 vCPUs (AMD EPYC).", "r²SCAN+rVV10 potentials and edges of a bulk crystal in our DFT code, 2 runs (6 to 12 atoms): 7 to 8 s each on 16 vCPUs (Intel Xeon).", "HSE06 band edges of a bulk crystal in our DFT code, 2 runs (6 to 12 atoms): 8 to 14 s each on 16 vCPUs (AMD EPYC).", "r²SCAN+rVV10 relaxation of a slab in our DFT code, 3 runs (42 to 90 atoms): 34 to 526 s each on 16 vCPUs (AMD EPYC, Intel Xeon).", "r²SCAN+rVV10 single point of a slab in our DFT code, 3 runs (42 to 90 atoms): 11 to 92 s each on 16 vCPUs (AMD EPYC, Intel Xeon)."]}